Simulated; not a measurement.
{"property": "energy of a planar fault", "host": "ZnO", "host_structure": "wurtzite", "fault": "inversion domain boundary of the type IDB* on (1 0 -1 0)", "condition": "2×10²⁰ free holes per cm³", "series": ["The inversion domain boundary of the type IDB* on (1 0 -1 0) in wurtzite ZnO, by free carriers"], "definition": "The energy is the excess over the perfect crystal, for each unit of the fault's area. The two elements change places across the boundary, and one side is shifted by c/2, so that as built no like atoms bond. The carriers have a uniform background of opposite charge in place of dopants, in the neutral crystal's lattice. The smearing weakens their binding, and a deep level can draw only on the carriers of this short cell.", "method": "r²SCAN, with plane waves and PAW, in a periodic cell of 88 atoms with no vacuum, and two boundaries in its 62 Å. Its structure was searched for in the unstrained neutral crystal. The learned potential PET-MAD relaxed 4 shaken starts, and 4 in cells doubled in the plane. r²SCAN relaxed the ideal structure, the potential's lowest and a shake of the best, with the atoms and the cell's third vector free. No atom was added or removed. The best was then shaken and relaxed again with the free carriers, so a quite different form that this favours would be missed. The plane waves faded out smoothly about a cutoff of 540 eV, with Gaussian smearing of 0.1 eV, and energies are taken to zero width. It was relaxed on 16×10×1 k-points, and its energy is on 31×20×2. The DFT code's search for lower electronic states ran on each final structure, on the coarser mesh, and included magnetic ones. HSE06 and PBEsol repeated it as single points on r²SCAN's structures, at 510 and 510 eV. The structures were scaled by 0.999 for PBEsol, which brings the pure host to that functional's own volume. HSE06 took the coarser mesh, and its energies add r²SCAN's change from that to the finer one. There is no spin–orbit coupling, and no vibration or temperature. Neighbours are listed out to 2.40 Å, or to 1.22 times the nearest one's distance if that is more.", "known_errors": "Boundaries of this sort haven't been checked against measurements. Cells half as long again moved 14 faults' energies by 1.2 mJ/m² (0.5%) on average, and at most by 9 (2.5%). A search with about three times the starts changed none of 19 boundaries drawn at random. The effect of strain or of carriers hasn't been checked against measurements.", "doubts": ["Some of these results are doubtful; see the notes after them."], "fault_energy_mJ_per_m2": {"r2SCAN": 166, "HSE06": 149, "PBEsol": 162, "LDA": null}, "agreement": "The methods agree on the sign. They span 17, or 11% of their mean size.", "at_the_fault_r2SCAN": {"energy_for_each_cell_of_the_plane_meV": 174.9, "area_of_that_cell_ang2": 16.86, "on_the_coarser_mesh_mJ_per_m2": 166, "expansion_along_the_normal_ang": 0.063, "nearest_inequivalent_atoms": [{"element": "Zn", "height_ang": -4.7, "neighbours_ang": "3 O at 1.970, 1 O at 1.979", "bader_charge_e": 1.29}, {"element": "O", "height_ang": -4.7, "neighbours_ang": "3 Zn at 1.969, 1 Zn at 1.979", "bader_charge_e": -1.29}, {"element": "Zn", "height_ang": -3.78, "neighbours_ang": "2 O at 1.968, 2 O at 1.976", "bader_charge_e": 1.29}, {"element": "O", "height_ang": -3.77, "neighbours_ang": "2 Zn at 1.969, 2 Zn at 1.976", "bader_charge_e": -1.29}, {"element": "O", "height_ang": -1.9, "neighbours_ang": "2 Zn at 1.952, 2 Zn at 1.979", "bader_charge_e": -1.29}, {"element": "Zn", "height_ang": -1.89, "neighbours_ang": "2 O at 1.953, 2 O at 1.979", "bader_charge_e": 1.3}, {"element": "Zn", "height_ang": -0.99, "neighbours_ang": "2 O at 1.952, 1 O at 1.969, 1 O at 2.029", "bader_charge_e": 1.29}, {"element": "O", "height_ang": -0.98, "neighbours_ang": "2 Zn at 1.953, 1 Zn at 1.969, 1 Zn at 2.029", "bader_charge_e": -1.29}]}, "perfect_crystal_r2SCAN": {"space_group": "P6_3mc (186)", "unstrained_cell_to_which_the_indices_refer": {"a_ang": 3.236, "b_ang": 3.236, "c_ang": 5.212, "alpha": 90.0, "beta": 90.0, "gamma": 120.0}, "bulk_modulus_at_fixed_shape_and_sites_GPa": 150, "unstrained_gap_eV": 1.26, "atoms": [{"element": "Zn", "neighbours_ang": "3 O at 1.971, 1 O at 1.979", "bader_charge_e": 1.29}, {"element": "O", "neighbours_ang": "3 Zn at 1.971, 1 Zn at 1.979", "bader_charge_e": -1.29}]}, "structure_r2SCAN": {"space_group": "Pnnm (58)", "cell_ang": [[3.236, 0.0, 0.0], [0.0, 5.212, 0.0], [0.0, 0.0, 61.772]], "atoms_ang": ["Zn 0.001 -0.021 0.871", "O 0.001 3.212 0.871", "Zn 1.618 2.585 1.805", "O 1.618 0.606 1.805", "Zn 1.618 -0.021 3.673", "O 1.618 3.212 3.673", "Zn 0.001 2.584 4.607", "O 0.001 0.605 4.608", "Zn 0.001 -0.022 6.476", "O 0.001 3.211 6.475", "Zn 1.618 2.583 7.408", "O 1.618 0.605 7.410", "Zn 1.618 -0.022 9.280", "O 1.618 3.211 9.277", "Zn 0.001 2.579 10.203", "O 0.001 0.604 10.212", "Zn 0.001 -0.015 12.090", "O 0.001 3.216 12.075", "Zn 1.618 2.617 12.987", "O 1.618 0.587 13.002", "O 1.618 2.656 14.956", "Zn 1.618 0.627 14.971", "O 0.001 0.028 15.883", "Zn 0.001 3.258 15.868", "O 0.001 2.640 17.746", "Zn 0.001 0.664 17.755", "O 1.618 0.033 18.681", "Zn 1.618 3.265 18.678", "O 1.618 2.639 20.548", "Zn 1.618 0.660 20.550", "O 0.001 0.032 21.483", "Zn 0.001 3.265 21.482", "O 0.001 2.638 23.350", "Zn 0.001 0.659 23.351", "O 1.618 0.032 24.285", "Zn 1.618 3.265 24.285", "O 1.618 2.638 26.153", "Zn 1.618 0.659 26.153", "O 0.001 0.032 27.087", "Zn 0.001 3.264 27.087", "O 0.001 2.637 28.955", "Zn 0.001 0.659 28.955", "O 1.618 0.032 29.889", "Zn 1.618 3.264 29.889", "O 1.618 2.637 31.757", "Zn 1.618 0.659 31.757", "O 0.001 0.032 32.692", "Zn 0.001 3.265 32.691", "O 0.001 2.638 34.559", "Zn 0.001 0.659 34.560", "O 1.618 0.032 35.494", "Zn 1.618 3.265 35.493", "O 1.618 2.638 37.362", "Zn 1.618 0.659 37.362", "O 0.001 0.033 38.297", "Zn 0.001 3.266 38.294", "O 0.001 2.639 40.163", "Zn 0.001 0.659 40.166", "O 1.618 0.034 41.098", "Zn 1.618 3.270 41.090", "O 1.618 2.634 42.961", "Zn 1.618 0.653 42.976", "O 0.001 0.050 43.888", "Zn 0.001 3.232 43.874", "Zn 0.001 0.011 45.857", "O 0.001 3.193 45.842", "Zn 1.618 2.591 46.754", "O 1.618 0.610 46.769", "Zn 1.618 -0.027 48.641", "O 1.618 3.209 48.632", "Zn 0.001 2.584 49.565", "O 0.001 0.605 49.567", "Zn 0.001 -0.023 51.437", "O 0.001 3.211 51.434", "Zn 1.618 2.584 52.368", "O 1.618 0.605 52.369", "Zn 1.618 -0.022 54.238", "O 1.618 3.211 54.236", "Zn 0.001 2.584 55.171", "O 0.001 0.606 55.171", "Zn 0.001 -0.021 57.039", "O 0.001 3.212 57.039", "Zn 1.618 2.585 57.973", "O 1.618 0.606 57.973", "Zn 1.618 -0.021 59.841", "O 1.618 3.212 59.841", "Zn 0.001 2.585 60.775", "O 0.001 0.606 60.775"]}, "notes_on_the_results": {"doubts": ["In HSE06 the DFT code warned of excitonic_instability. That is a numerical caution on a cell with little or no gap, and not a finding.", "LDA gave no result, as its run crashed, or ran out of time or memory."]}, "run_times": ["r²SCAN relaxation of the perfect crystal, in the DFT code (4 atoms): 13 s on 8 vCPUs (AMD EPYC).", "a search of a boundary's structures on the learned potential PET-MAD (88 atoms): 73 s on 16 vCPUs (AMD EPYC).", "r²SCAN relaxation of a fault, with single points of it and of the perfect crystal, in the DFT code (88 atoms): 1,160 s on 16 vCPUs (AMD EPYC).", "r²SCAN relaxation of a fault under its strain or carriers, with single points of it and of the perfect crystal, in the DFT code, in which at least one calculation stopped for want of memory (88 atoms): 2,676 s on 32 vCPUs (AMD EPYC).", "HSE06 single points on r²SCAN's structures, in the DFT code (88 atoms): 4,116 s on 32 vCPUs (Intel Xeon).", "PBEsol search for the perfect crystal's volume, in the DFT code (4 atoms): 4 s on 8 vCPUs (AMD EPYC).", "PBEsol single points on r²SCAN's structures, in the DFT code, 2 runs (88 atoms): 348 to 2,520 s each on 32 vCPUs (Intel Xeon).", "LDA search for the perfect crystal's volume, in the DFT code (4 atoms): 6 s on 8 vCPUs (AMD EPYC).", "LDA single points on r²SCAN's structures, in the DFT code (88 atoms): 603 s on 32 vCPUs (Intel Xeon)."]}